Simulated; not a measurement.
{"what": "One Ar atom of 50 eV hits a monolayer of MoS₂, along the normal, as an ion from a plasma would", "aimed_at": "point 2 of an evenly scattered sequence", "series": "Other records change one of the energy, the projectile, the angle, the aim and the surface.", "method": "Born–Oppenheimer dynamics on r²SCAN forces from plane-wave PAW DFT in VASP, at a cutoff of 400 eV, with the PAW files S_GW, Mo_sv_GW and Ar_GW, the Γ point, Gaussian smearing of 0.08 eV and no dipole correction. Our script moved the atoms by velocity Verlet, with a varying time step. The slab was relaxed in r²SCAN, to forces of 0.01 eV/Å, and starts at rest, with no thermal or zero-point motion. The Ar arrives as a neutral atom with 50 eV far from the surface, and stands for an ion that has been neutralised on its way in. Atoms over 7.1 Å to the side of the first contact have a weak friction, which takes up what would have spread sideways, unless the projectile has touched them or they're off their sites. Spin-polarised states are tried as atoms come loose. They're also tried every 70 steps while a bond is broken. From 403 fs on, up to 32 more trials come every four steps while a recoil of B, C, N, O, S, Se, Mo or W that has been torn from its bonds has no moment, or has come back with a high spin (when a lower one is tried), and up to 20 of them every ten steps while a bond is broken and there's no spin. A torn recoil counts as loose. If a trial's state is lower, and the atom or group that gains the moment is loose, that gets the difference back as motion, having been pulled back by too high a state. Otherwise the difference is lost. Whatever comes clear of the slab is taken out of the cell, and its energy is corrected for the rest of its way by calculating it and the slab apart. The run ends 60 fs after the last atom had 1 eV or was on its way out, or at a limit of time or steps. It goes on for up to 510 fs after the hardest collision while a halogen, or a projectile heavier than He, is driven in and most of the energy is potential, since it may then rebound. If a bond has changed, or the slab has gained or lost an atom, it's then relaxed with its back held, which is a sudden quench. Any fall to another spin state that VASP made by itself, between trials, counts in the total's error.", "surface": "The sheet has the bulk crystal's lattice, and hangs free. For this impact it was repeated sideways, to 2.25 times the area. The cell is Mo₃₆S₇₂, over 314 Å², and 3.1 Å thick.", "known_errors": "This is one trajectory, and no yield or mean. The first collision changes smoothly with the aim and the energy, but what leaves and what damage stays can change wholly with a shift of a few tenths of an Å, as a real surface's vibrations would bring. The surface is undamaged, where one under a plasma is soon disordered. The electrons stay in their ground state, so an ion's neutralisation energy and any heating of the electrons are left out. Along the part of its path that lies no more than 1 Å outside the slab, Lindhard and Scharff's formula puts the projectile's loss to them at 1.8 eV (4% of its energy), which is only a rough guide for so slow an atom. The usual cells' sizes and frictions were tested with the learned potential NEP89 and a ZBL repulsion, on 780 impacts of Ar at 25 to 75 eV on 13 surfaces, against cells of about 800 to 1,500 atoms, which for the amorphous ones were wider but no deeper. The projectile's fate was the same in 97%, and the energy that it kept differed by a mean 0.4% of the impact's. Where either cell lost an atom off its top, both lost as many in about 70%. The counts of broken bonds differed by 28% of their mean. The sheet has no substrate, which would stiffen it, and could catch or send back what passes through. This sort of impact hasn't been checked against measurements.", "doubts": ["Some of these results are doubtful; see the notes after them."], "depths": "Depths count down from the host's top, which is the highest atom of its own elements in the slab at rest, outside any loose molecule, and are negative above that. Bonds are judged by distance.", "first_atoms_near_the_line_of_flight_in_r²SCAN": [{"atom": "S", "depth_Å": 0.0, "off_the_line_by_Å": 0.98, "bonded_to": "3 Mo", "its_shortest_bond_Å": 2.4, "Bader_charge_e": -0.65}, {"atom": "Mo", "depth_Å": 1.56, "off_the_line_by_Å": 1.12, "bonded_to": "6 S", "its_shortest_bond_Å": 2.4, "Bader_charge_e": 1.29}, {"atom": "S", "depth_Å": 3.11, "off_the_line_by_Å": 0.98, "bonded_to": "3 Mo", "its_shortest_bond_Å": 2.4, "Bader_charge_e": -0.65}], "outcome_in_r²SCAN": "The Ar is reflected, and keeps 2.14 eV (4.3% of its energy). Knocked off the top: S₂. Once relaxed, atoms of the slab that have moved by over 1 Å: 3 S (the deepest began level with the host's top), of which 3 took a like atom's place. The furthest move is 3.24 Å. Bonds between its remaining atoms that are broken: 6 Mo–S. New ones: 6 Mo–S (2.37 to 2.51 Å).", "the_trajectory_in_r²SCAN": {"fs": 704, "steps": 208, "the_projectile's_greatest_depth_Å": 0.6, "its_closest_approaches_Å": {"Mo": 1.75, "S": 1.51}, "falls_to_a_lower_electronic_state": ["0.37 eV at 152 fs"], "what_came_clear": [{"what": "Ar", "through": "the top", "clear_after_fs": 215, "kinetic_energy_far_away_eV": 2.14, "degrees_from_the_normal": 40, "turned_by_degrees": 140, "cost_of_the_rest_of_its_way_when_taken_out_eV": 0.02}, {"what": "S₂", "through": "the top", "clear_after_fs": 340, "from_depths_Å": [0.0, 0.0], "degrees_from_the_normal": 17, "cost_of_the_rest_of_its_way_when_taken_out_eV": 0.04, "kinetic_energy_of_spinning_and_vibrating_then_eV": 0.41}], "greatest_kinetic_energy_of_one_of_the_slab's_atoms_eV": {"S": {"in_the_trajectory": 10.93, "from_a_head-on_collision_of_two_free_atoms": 49.4}, "Mo": {"in_the_trajectory": 6.66, "from_a_head-on_collision_of_two_free_atoms": 41.51}}, "where_the_energy_is_at_the_end_eV": {"the_motion_of_all_that_left": 2.96, "the_motion_of_all_that_stayed": 12.97, "potential_energy": 23.68, "taken_up_by_friction": 9.43, "lost_in_changes_of_electronic_state": 0.65, "lost_by_the_total's_error": 0.31}, "some_steps": {"columns": ["fs", "the projectile's depth, Å", "its kinetic energy, eV", "its nearest atom, Å", "the slab's kinetic energy, eV", "the potential energy, eV"], "rows": [[0.8, -3.57, 50.02, "S 3.70", 0.0, -0.02], [5.0, -2.92, 49.91, "S 3.08", 0.0, 0.09], [9.2, -2.27, 48.98, "S 2.48", 0.01, 1.03], [13.5, -1.62, 44.58, "S 1.93", 0.18, 5.25], [18.2, -0.98, 33.06, "S 1.55", 2.27, 14.72], [20.3, -0.73, 27.18, "S 1.51", 5.24, 17.64], [23.8, -0.38, 21.49, "S 1.68", 10.73, 17.76], [30.8, 0.17, 11.38, "Mo 1.78", 9.56, 29.19], [67.1, 0.47, 1.48, "Mo 2.41", 22.1, 26.46], [108.2, -0.29, 2.02, "S 2.68", 15.19, 32.77], [170.7, -1.82, 2.17, "S 3.68", 15.69, 31.36], [210.9, -2.81, 2.16, "S 4.05", 13.41, 33.25], [253.6, null, null, null, 16.56, 29.53], [677.3, null, null, null, 16.55, 20.61]]}}, "the_hardest_collision": {"about": "The step with the greatest force on the projectile, before anything had left. Its potential energy counts from the slab at rest and the projectile far away, and is a single point in each method on r²SCAN's structures.", "fs": 20.3, "depth_Å": -0.73, "nearest_atom": "S", "distance_Å": 1.51, "r²SCAN_force_eV_per_Å": 36.1, "the_projectile's_kinetic_energy_eV": 27.18, "potential_energy_eV": {"r²SCAN": 17.64, "r²SCAN+rVV10": 17.46, "PBEsol": 16.61, "RPBE": 18.1}, "the_methods'_spread": "1.49 eV, which is 3% of the impact's energy"}, "afterwards": {"about": "The slab was relaxed in r²SCAN to forces of 0.04 eV/Å, which can leave a few tenths of an eV of strain. The lasting energy is that of this slab, and of each atom or group that was taken out, relaxed and at rest, over the untouched slab's and the free projectile's. The other methods' are single points on r²SCAN's structures. One k-point couples the damage to its periodic images, so each method's value includes +0.01 eV, by which a shifted 2×2 mesh changes r²SCAN's on the same structures. Places are given less the layer's own drift and ripples.", "lasting_energy_eV (negative is downhill)": {"r²SCAN": 6.72, "r²SCAN+rVV10": 7.16, "PBEsol": 7.41, "RPBE": 5.45}, "methods_on_its_sign": "they agree", "starting_places_with_no_like_atom_within_1_Å": "2 S", "the_furthest_moves_of_over_1_Å": ["S from -2.66 -4.66 0.00 to -1.07 -1.84 -0.02", "S from -1.08 -1.91 0.00 to -2.67 -4.67 0.03", "S from 2.10 3.59 0.00 to 0.52 1.14 -0.01"]}, "starting_structure": {"about": "36 atoms at and beneath the first contact, relaxed in r²SCAN. All places are in Cartesian Å, with x and y from the aim, and z from the host's top. The line of flight crosses x = y = 0 at z = 2.00.", "cell": [[-19.039, 0.0, 0.0], [-9.52, -16.488, 0.0], [0.0, 0.0, 17.1]], "r²SCAN_gap_on_these_k-points_eV": 1.78, "atoms": ["S 0.51 0.84 0.00", "S -1.08 -1.91 0.00", "S -2.66 0.84 0.00", "S 2.10 -1.91 0.00", "S -1.08 3.59 0.00", "S 3.68 0.84 0.00", "S 2.10 3.59 0.00", "S -4.25 -1.91 0.00", "S 0.51 -4.66 0.00", "S -2.66 -4.66 0.00", "S -4.25 3.59 0.00", "S 5.27 -1.91 0.00", "S -5.83 0.84 0.00", "S 3.68 -4.66 0.00", "Mo 0.51 -0.99 -1.56", "Mo -1.08 1.75 -1.56", "Mo 2.10 1.75 -1.56", "Mo -2.66 -0.99 -1.56", "Mo 3.68 -0.99 -1.56", "Mo -1.08 -3.74 -1.56", "Mo 2.10 -3.74 -1.56", "Mo 0.51 4.50 -1.56", "Mo -4.25 1.75 -1.56", "Mo -2.66 4.50 -1.56", "Mo 5.27 1.75 -1.56", "Mo -4.25 -3.74 -1.56", "Mo 3.68 4.50 -1.56", "S 0.51 0.84 -3.11", "S -1.08 -1.91 -3.11", "S -2.66 0.84 -3.11", "S 2.10 -1.91 -3.11", "S -1.08 3.59 -3.11", "S 3.68 0.84 -3.11", "S 2.10 3.59 -3.11", "S -4.25 -1.91 -3.11", "S 0.51 -4.66 -3.11"]}, "notes_on_the_results": {"doubts": ["The run reached its limit of time at 704 fs, while an atom was still fast or loose or might rebound, so more might yet have happened."]}, "run_times": ["r²SCAN relaxation in VASP (108 atoms): 1,553 s on 32 vCPUs (AMD EPYC).", "single points of a free atom or molecule in VASP, in several spin states (r²SCAN), 2 runs (1 to 2 atoms): 32 to 123 s each on 16 vCPUs (AMD EPYC).", "a leg of a r²SCAN trajectory in VASP, 15 runs (109 atoms): 4,899 to 12,199 s each on 32 vCPUs (AMD EPYC, Intel Xeon).", "single points in VASP (r²SCAN, r²SCAN+rVV10, PBEsol, RPBE), 3 runs (106 to 109 atoms): 440 to 1,070 s each on 32 vCPUs (AMD EPYC, Intel Xeon).", "single points of a free atom or molecule in VASP, in several spin states (r²SCAN, r²SCAN+rVV10, PBEsol, RPBE), 2 runs (1 to 2 atoms): 54 to 104 s each on 16 vCPUs (AMD EPYC).", "r²SCAN relaxation in VASP, after an impact (106 atoms): 6,152 s on 32 vCPUs (AMD EPYC).", "r²SCAN relaxation in VASP, after an impact (2 atoms): 226 s on 4 vCPUs (AMD EPYC).", "single point in VASP (r²SCAN), 2 runs (106 to 108 atoms): 801 to 1,267 s each on 32 vCPUs (AMD EPYC).", "r²SCAN single point in VASP, with Bader's charges by critic2 (108 atoms): 309 s on 32 vCPUs (AMD EPYC)."]}